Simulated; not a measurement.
{"property": "local vibrational modes of a defect", "host": "zinc-blende GaAs", "formula": "GaAs", "defect": "Si on a site of As paired with Zn on a site of Ga", "symbol": "Si_As–Zn_Ga", "charge": "-1", "method": "Plane-wave PAW DFT in VASP 6.6.1, in the meta-GGA r²SCAN, was to relax the defect in a supercell, of 64 sites with a 2×2×2 k-mesh, and find its modes by finite displacements. The form and spin that it starts from were the lowest at this charge in HSE06, in a search of many sites, shapes and spins in our DFT code, on an earlier build, in which this charge is stable for some Fermi levels. That leaves out states whose carrier spreads into the host's bands. Such a search misses a lower form in about 4% of cases.", "no_result_in_r²SCAN_in_that_cell": "Its highest filled level and its lowest empty one nearly coincide. So it has no wavenumbers here, which doesn't show that the real defect lacks local modes.", "run_times": ["r²SCAN relaxation, force constants and local modes, in VASP, with no result: 1,668 s on 32 vCPUs (AMD EPYC)."]}